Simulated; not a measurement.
{"material": "Pm-3m TbMg(110) on P2₁/m V₂O₅(001)", "family": "metals on semiconductors and insulators", "design": {"substrate": "V2O5", "film": "TbMg", "fit": 1}, "method": "One abrupt interface between two stoichiometric slabs in vacuum, at 0 K, with the film strained to the substrate. Indices are on the axes of each space group's standard setting. Each crystal was relaxed beforehand in r²SCAN+rVV10 in VASP. The learned potential PET-MAD ranked its faces and endings, and with D3 chose the arrangement, and but for magnetic metals and some other magnets set the film's thinning and inner displacements and each slab's far face, which DFT holds as they are. r²SCAN+rVV10 in our DFT code (PAW, 480 eV, dipole correction) relaxed up to 6 Å on each side of the interface, and the same atoms of each slab alone, for up to three pairs of endings. The values are those of the pair with the highest work of separation less the cost of its two cuts, which is the potential's less what the bare slabs gain in DFT. Band edges are those of the unstrained bulk crystals in HSE06, plus any spin–orbit shift from r²SCAN in VASP, lined up by the atoms' potentials in each slab's middle, and followed to the interface along any field there.", "check_against_measurements": {"summary": "The barriers were compared with published measurements on 249 pairs, whatever face was measured and with a pair's two barriers related by its measured gap, and were 0.45 eV off for electrons and 0.53 for holes (root mean square), with the largest misses on wide gaps. Their differences between two substrates under one metal beat predicting none, though for electrons only narrowly without the gaps of over 5 eV, but those between two metals on one substrate didn't: they were 0.44 eV off against 0.38, though 70% of those measured at 0.2 eV or more had the right sign. The works were compared with those of 62 pairs, mostly from liquid drops on ceramics or glass and then raised by 28% (the median by which the solid metals' calculated surface energies exceed their liquids' measured surface tensions), and were 0.76 J/m² too high on average, most of all on nitrides, SiC and diamond, and their differences were worse than predicting none (1.04 against 0.54 J/m²). The dipole is unchecked. Where two metals' barriers were calculated to differ by 0.65 eV or more, the measured difference was typically a third of that, so a ranking of metals is the calculation's, and may not hold in real contacts. The 25 electron barriers that were calculated at 0.6 eV or less, with 1.5 eV or more for holes, were 0.5 eV too low on average. About a fifth of the library was added after this comparison: most of its magnets, ordered alloys and semimetals, every crystal of over 24 atoms, and those with Pr, Nd or a noble gas. Eleven electron barriers with those metals, seven of them Cr's, were then 0.77 eV off, or 0.43 without Cr on BN, which was 2.2 eV too low. Three more were stopped unfinished.", "properties": {"electron barrier": {"bar": "missed, with an error in a change of substrate of 0.63 eV, against a bar of 0.40 and 1.31 for predicting no change", "least_change_taken_as_resolved": "0.65 eV"}, "hole barrier": {"bar": "missed, with an error in a change of substrate of 0.80 eV, against a bar of 0.40 and 1.71 for predicting no change", "least_change_taken_as_resolved": "0.8 eV"}}, "failed": {"a barrier's change between two metals on one substrate": "an error of 0.44 eV, against a bar of 0.40 and 0.38 for predicting no change", "work of separation": "an error in a change of 1.04 J/m², against a bar of 0.45 and 0.54 for predicting no change"}}, "known_limit": "Against measurements of liquid metals on crystals with a gap, this method's works of separation did worse than predicting no change. They are those of ideal, clean faces, and can be many times the measured ones, above all on diamond, SiC and nitrides. Where our DFT code holds a lanthanide's 4f shell in the core, it uses pslibrary's PAW files with an added f projector. That projector was set by agreement with VASP, so a repeat in VASP isn't wholly independent.", "warnings": ["The 4f electrons of Tb are held in the core, as for a trivalent atom, by pslibrary's PAW files with an added f projector that was set by agreement with VASP.", "Nothing tests how far the two crystals would react in time, or whether this interface could be grown. Other faces, endings or oxygen contents can give very different values."], "caution": "Some of these results are doubtful; see the notes after them.", "substrate": {"formula": "V2O5", "space_group": "P2_1/m", "lattice_lengths_A": [6.248, 3.549, 6.996], "face": "(001)", "cells_in_the_ending": 1, "outer_planes_before_relaxing": "O, VO at 1.5 Å, O₂ at 2.2 Å, V at 2.8 Å", "on_the_relaxed_bare_face": "each element's outermost atom lies at a depth of 0.0 Å for O and 1.5 Å for V", "hse06_gap_eV": 2.83, "r2scan_rvv10_gap_without_spin_orbit_coupling_eV": 1.75, "spin_orbit_coupling_included": false, "bare_ionisation_energy_eV": 9.77, "bare_electron_affinity_eV": 6.94}, "film": {"formula": "TbMg", "space_group": "Pm-3m", "lattice_lengths_A": [3.788, 3.788, 3.788], "face": "(110)", "cells_in_the_ending": 1, "outer_planes_before_relaxing": "TbMg, TbMg at 2.7 Å", "on_the_relaxed_bare_face": "each element's outermost atom lies at a depth of 0.0 Å for Mg and 0.5 Å for Tb", "note": "The lattice lengths are the unstrained crystal's, and the bare levels the strained film's.", "bare_work_function_eV": 3.91}, "fit": "6 cells of TbMg(110) on 5 of V₂O₅(001), with [1-11] along [100], in 110.9 Å² and 270 atoms; the film is strained by −4.4% and −4.8% in the plane and +1.9% along its normal", "values": {"electron_barrier_eV": 0.24, "hole_barrier_eV": 2.6, "work_of_separation_J_per_m2": 5.12, "shortest_distance_across_A": 1.93, "interface_dipole_eV": -3.26}, "standard_errors": {"electron_barrier_eV": 0.2, "hole_barrier_eV": 0.2, "interface_dipole_eV": 0.2}, "definitions": {"electron_barrier_eV": "The substrate's conduction edge less the Fermi level.", "hole_barrier_eV": "The Fermi level less the substrate's valence edge.", "work_of_separation_J_per_m2": "The energy to part the interface into two relaxed slabs, with the film still strained.", "shortest_distance_across_A": "The shortest distance between an atom of the substrate and one of the film.", "interface_dipole_eV": "How far joining raises the film's levels against the substrate's, from where a common vacuum level puts them.", "standard_errors": "Rough allowances for tied endings, a field in a slab, charge in r²SCAN's bands or a semimetal's gap on the k-mesh. They aren't statistical, and leave out the method's own error."}, "search": ["the learned potential PET-MAD, with D3's dispersion, relaxed 32 placings, and has a work of separation of 5.02 J/m² for this one", "V₂O₅ ends, before relaxing and in one cell of its face, in O, VO at 1.5 Å, O₂ at 2.2 Å, V at 2.8 Å", "TbMg ends, before relaxing and in one cell of its face, in TbMg, TbMg at 2.7 Å", "the potential has no spin, and was given Y in place of Tb"], "other_endings": [], "bonding": "shortest distance across 1.93 Å (Mg–O, the film's atom first); contacts within 1.17 times their covalent radii and 0.7 Å of both atoms' shortest: Mg–O 11.7 per nm² at 1.93–2.22 Å, Tb–O 29.8 per nm² at 2.14–2.81 Å, Tb–V 1.8 per nm² at 2.95–2.98 Å", "structure": {"cell_A": [[0.0, 6.248, 0.0], [-17.745, 0.0, 0.0], [0.0, 0.0, 46.08]], "symbols": "O O V O O V O O V O O V O O O O V O O V O O V O O V O O O O V O O V O O V O O V O O O O V O O V O O V O O V O O O O V O O V O O V O O V O O O O V O O V O O V O O V O O O O V O O V O O V O O V O O O O V O O V O O V O O V O O O O V O O V O O V O O V O O O O V O O V O O V O O V O O O O V O O V O O V O O V O O O O V O O V O O V O O V O O O O V O O V O O V O O V O O O O V O O V O O V O O V O O O O V O O V O O V O O V O O Tb Mg Tb Mg Tb Mg Tb Mg Tb Mg Tb Mg Tb Mg Tb Mg Tb Mg Tb Mg Tb Mg Tb Mg Tb Mg Tb Mg Tb Mg Tb Mg Tb Mg Tb Mg Tb Mg Tb Mg Tb Mg Tb Mg Tb Mg Tb Mg Tb Mg Tb Mg Tb Mg Tb Mg Tb Mg Tb Mg", "substrate_atoms": 210, "positions_from_the_learned_potential_A": [[-11.53, 1.88, 6.51], [-11.54, 5.88, 7.89], [-11.53, 1.48, 8.01], [-13.31, 1.51, 8.62], [-11.54, 3.38, 8.75], [-11.54, 4.91, 9.31], [-13.31, 5.21, 9.77], [-11.54, 0.82, 10.25], [-13.31, 1.13, 10.7], [-13.31, 2.66, 11.22], [-11.54, 4.53, 11.4], [-13.31, 4.57, 12.0], [-13.31, 0.15, 12.13], [-11.53, 1.95, 13.5], [-13.31, 4.15, 13.51], [-11.53, 5.95, 14.88], [-11.53, 1.55, 15.02], [-13.31, 1.56, 15.62], [-11.53, 3.43, 15.78], [-11.53, 4.97, 16.31], [-13.31, 5.29, 16.78], [-11.53, 0.85, 17.22], [-13.31, 1.16, 17.69], [-13.31, 2.71, 18.22], [-11.53, 4.58, 18.38], [-13.31, 4.58, 18.98], [-13.31, 0.19, 19.12], [-11.53, 1.99, 20.49], [-13.31, 4.18, 20.5], [-11.58, 5.97, 22.08], [-11.51, 1.64, 22.01], [-13.35, 1.52, 22.71], [-11.54, 3.38, 22.85], [-11.56, 4.94, 23.4], [-13.41, 5.26, 23.99], [-11.61, 0.91, 24.57], [-13.37, 1.07, 24.51], [-13.49, 2.73, 25.21], [-11.62, 4.55, 25.59], [-13.41, 4.4, 25.8], [-13.16, 0.37, 26.71], [-13.11, 3.72, 27.68], [-7.98, 1.88, 6.51], [-7.99, 5.88, 7.89], [-7.98, 1.48, 8.01], [-9.76, 1.51, 8.62], [-7.99, 3.38, 8.75], [-7.99, 4.91, 9.31], [-9.76, 5.21, 9.77], [-7.99, 0.82, 10.25], [-9.76, 1.13, 10.7], [-9.76, 2.66, 11.22], [-7.99, 4.53, 11.4], [-9.76, 4.57, 12.0], [-9.76, 0.15, 12.13], [-7.99, 1.95, 13.5], [-9.76, 4.15, 13.51], [-7.99, 5.95, 14.88], [-7.99, 1.55, 15.02], [-9.76, 1.56, 15.62], [-7.99, 3.43, 15.78], [-7.99, 4.97, 16.31], [-9.76, 5.29, 16.78], [-7.99, 0.85, 17.22], [-9.76, 1.16, 17.69], [-9.76, 2.71, 18.22], [-7.99, 4.58, 18.38], [-9.76, 4.58, 18.98], [-9.76, 0.19, 19.12], [-7.99, 1.99, 20.49], [-9.76, 4.18, 20.5], [-7.96, 5.93, 21.81], [-7.98, 1.62, 22.0], [-9.74, 1.46, 22.68], [-7.98, 3.34, 22.81], [-7.98, 4.94, 23.12], [-9.66, 5.24, 23.89], [-7.99, 0.92, 24.67], [-9.79, 0.86, 24.59], [-9.8, 2.73, 25.3], [-7.98, 4.68, 26.17], [-9.82, 4.69, 25.78], [-9.86, 0.41, 26.55], [-9.97, 3.74, 27.61], [-4.43, 1.88, 6.51], [-4.44, 5.88, 7.89], [-4.43, 1.48, 8.01], [-6.21, 1.51, 8.62], [-4.44, 3.38, 8.75], [-4.44, 4.91, 9.31], [-6.21, 5.21, 9.77], [-4.44, 0.82, 10.25], [-6.21, 1.13, 10.7], [-6.21, 2.66, 11.22], [-4.44, 4.53, 11.4], [-6.21, 4.57, 12.0], [-6.21, 0.15, 12.13], [-4.44, 1.95, 13.5], [-6.21, 4.15, 13.51], [-4.44, 5.95, 14.88], [-4.44, 1.55, 15.02], [-6.21, 1.56, 15.62], [-4.44, 3.43, 15.78], [-4.44, 4.97, 16.31], [-6.21, 5.29, 16.78], [-4.44, 0.85, 17.22], [-6.21, 1.16, 17.69], [-6.21, 2.71, 18.22], [-4.44, 4.58, 18.38], [-6.21, 4.58, 18.98], [-6.21, 0.19, 19.12], [-4.44, 1.99, 20.49], [-6.21, 4.18, 20.5], [-4.5, 5.97, 22.04], [-4.47, 1.63, 22.01], [-6.23, 1.48, 22.72], [-4.48, 3.39, 22.83], [-4.47, 4.93, 23.36], [-6.34, 5.25, 23.97], [-4.39, 0.98, 24.58], [-6.2, 0.88, 24.65], [-6.18, 2.8, 25.54], [-4.43, 4.64, 25.46], [-6.17, 4.88, 25.98], [-6.11, 0.5, 26.64], [-5.64, 4.35, 27.75], [-0.88, 1.88, 6.51], [-0.89, 5.88, 7.89], [-0.89, 1.48, 8.01], [-2.66, 1.51, 8.62], [-0.89, 3.38, 8.75], [-0.89, 4.91, 9.31], [-2.66, 5.21, 9.77], [-0.89, 0.82, 10.25], [-2.67, 1.13, 10.7], [-2.66, 2.66, 11.22], [-0.89, 4.53, 11.4], [-2.66, 4.57, 12.0], [-2.66, 0.15, 12.13], [-0.89, 1.95, 13.5], [-2.66, 4.15, 13.51], [-0.89, 5.95, 14.88], [-0.89, 1.55, 15.02], [-2.66, 1.56, 15.62], [-0.89, 3.43, 15.78], [-0.89, 4.97, 16.31], [-2.66, 5.29, 16.78], [-0.89, 0.85, 17.22], [-2.66, 1.16, 17.69], [-2.66, 2.71, 18.22], [-0.89, 4.58, 18.38], [-2.66, 4.58, 18.98], [-2.66, 0.19, 19.12], [-0.89, 1.99, 20.49], [-2.66, 4.18, 20.5], [-0.79, 5.97, 21.88], [-0.88, 1.71, 22.02], [-2.66, 1.54, 22.64], [-0.87, 3.44, 22.82], [-0.84, 5.05, 23.24], [-2.65, 5.32, 23.81], [-0.83, 0.73, 24.32], [-2.6, 1.1, 24.54], [-2.6, 2.77, 25.16], [-0.85, 4.65, 25.59], [-2.63, 4.54, 25.64], [-2.63, 0.32, 26.4], [-2.56, 3.96, 27.56], [-15.08, 1.88, 6.51], [-15.09, 5.88, 7.89], [-15.08, 1.48, 8.01], [-16.86, 1.51, 8.62], [-15.09, 3.38, 8.75], [-15.09, 4.91, 9.31], [-16.86, 5.21, 9.77], [-15.09, 0.82, 10.25], [-16.86, 1.13, 10.7], [-16.86, 2.66, 11.22], [-15.09, 4.53, 11.4], [-16.86, 4.57, 12.0], [-16.86, 0.15, 12.13], [-15.08, 1.95, 13.5], [-16.86, 4.15, 13.51], [-15.08, 5.95, 14.88], [-15.08, 1.55, 15.02], [-16.86, 1.56, 15.62], [-15.08, 3.43, 15.78], [-15.08, 4.97, 16.31], [-16.86, 5.29, 16.78], [-15.08, 0.85, 17.22], [-16.86, 1.16, 17.69], [-16.86, 2.71, 18.22], [-15.08, 4.58, 18.38], [-16.86, 4.58, 18.98], [-16.86, 0.19, 19.12], [-15.08, 1.99, 20.49], [-16.86, 4.18, 20.5], [-15.1, 6.02, 21.88], [-15.1, 1.71, 22.01], [-16.82, 1.57, 22.73], [-15.05, 3.44, 22.78], [-15.09, 5.03, 23.2], [-16.78, 5.17, 23.95], [-15.14, 0.63, 24.69], [-16.88, 1.15, 24.64], [-16.71, 2.76, 25.27], [-15.13, 4.73, 26.52], [-16.84, 4.42, 25.78], [-17.02, 0.36, 26.46], [-17.3, 4.01, 27.72], [-9.82, 5.85, 39.38], [-9.82, 2.73, 39.57], [-8.35, 1.68, 36.83], [-11.3, 0.64, 36.71], [-9.82, 5.85, 34.05], [-9.82, 2.73, 34.05], [-8.25, 1.36, 31.41], [-11.42, 0.92, 30.89], [-9.5, 5.74, 28.46], [-9.66, 2.71, 29.23], [-12.78, 1.69, 39.38], [-12.78, 4.81, 39.57], [-11.31, 3.77, 36.83], [-14.26, 2.73, 36.71], [-12.78, 1.68, 34.05], [-12.78, 4.81, 34.05], [-11.39, 4.05, 31.42], [-14.34, 2.85, 31.47], [-11.64, 2.21, 26.62], [-12.72, 5.55, 28.39], [-0.95, 5.85, 39.38], [-0.95, 2.73, 39.57], [-17.22, 1.68, 36.83], [-2.43, 0.64, 36.71], [-0.95, 5.85, 34.05], [-0.95, 2.73, 34.05], [-17.48, 1.51, 31.27], [-2.82, 0.92, 30.21], [-0.92, 5.89, 27.63], [-1.06, 2.96, 28.48], [-15.74, 3.77, 39.38], [-15.74, 0.65, 39.57], [-14.26, 5.85, 36.83], [-17.22, 4.81, 36.71], [-15.74, 3.77, 34.05], [-15.74, 0.64, 34.05], [-14.36, 6.03, 31.22], [-17.14, 4.62, 31.19], [-15.25, 3.58, 28.42], [-15.12, 0.44, 26.92], [-3.91, 1.69, 39.38], [-3.91, 4.81, 39.57], [-2.43, 3.77, 36.83], [-5.39, 2.73, 36.71], [-3.91, 1.68, 34.05], [-3.91, 4.81, 34.05], [-2.42, 3.91, 31.46], [-5.39, 2.75, 30.9], [-4.35, 2.23, 26.59], [-3.98, 4.63, 28.75], [-6.87, 3.77, 39.38], [-6.87, 0.65, 39.57], [-5.39, 5.85, 36.83], [-8.35, 4.81, 36.71], [-6.86, 3.77, 34.05], [-6.86, 0.64, 34.05], [-5.29, 5.86, 31.56], [-8.19, 4.5, 31.25], [-8.04, 2.34, 26.51], [-6.32, 6.22, 28.58]], "relaxed_positions_A": [[-11.53, 1.88, 6.51], [-11.54, 5.88, 7.89], [-11.53, 1.48, 8.01], [-13.31, 1.51, 8.62], [-11.54, 3.38, 8.75], [-11.54, 4.91, 9.31], [-13.31, 5.21, 9.77], [-11.54, 0.82, 10.25], [-13.31, 1.13, 10.7], [-13.31, 2.66, 11.22], [-11.54, 4.53, 11.4], [-13.31, 4.57, 12.0], [-13.31, 0.15, 12.13], [-11.53, 1.95, 13.5], [-13.31, 4.15, 13.51], [-11.53, 5.95, 14.88], [-11.53, 1.55, 15.02], [-13.31, 1.56, 15.62], [-11.53, 3.43, 15.78], [-11.53, 4.97, 16.31], [-13.31, 5.29, 16.78], [-11.53, 0.85, 17.22], [-13.31, 1.16, 17.69], [-13.31, 2.71, 18.22], [-11.53, 4.58, 18.38], [-13.31, 4.58, 18.98], [-13.31, 0.19, 19.12], [-11.53, 1.99, 20.49], [-13.31, 4.18, 20.5], [-11.53, 6.0, 22.11], [-11.5, 1.66, 22.02], [-13.32, 1.54, 22.72], [-11.51, 3.41, 22.83], [-11.54, 4.95, 23.43], [-13.37, 5.24, 23.95], [-11.59, 0.92, 24.56], [-13.37, 1.09, 24.49], [-13.53, 2.76, 25.21], [-11.62, 4.55, 25.52], [-13.5, 4.48, 25.75], [-13.17, 0.34, 26.67], [-13.11, 3.75, 27.66], [-7.98, 1.88, 6.51], [-7.99, 5.88, 7.89], [-7.98, 1.48, 8.01], [-9.76, 1.51, 8.62], [-7.99, 3.38, 8.75], [-7.99, 4.91, 9.31], [-9.76, 5.21, 9.77], [-7.99, 0.82, 10.25], [-9.76, 1.13, 10.7], [-9.76, 2.66, 11.22], [-7.99, 4.53, 11.4], [-9.76, 4.57, 12.0], [-9.76, 0.15, 12.13], [-7.99, 1.95, 13.5], [-9.76, 4.15, 13.51], [-7.99, 5.95, 14.88], [-7.99, 1.55, 15.02], [-9.76, 1.56, 15.62], [-7.99, 3.43, 15.78], [-7.99, 4.97, 16.31], [-9.76, 5.29, 16.78], [-7.99, 0.85, 17.22], [-9.76, 1.16, 17.69], [-9.76, 2.71, 18.22], [-7.99, 4.58, 18.38], [-9.76, 4.58, 18.98], [-9.76, 0.19, 19.12], [-7.99, 1.99, 20.49], [-9.76, 4.18, 20.5], [-7.96, 5.93, 21.8], [-7.98, 1.61, 22.0], [-9.7, 1.46, 22.72], [-7.98, 3.34, 22.79], [-7.96, 4.94, 23.12], [-9.6, 5.24, 23.92], [-7.99, 0.92, 24.77], [-9.78, 0.87, 24.65], [-9.77, 2.74, 25.33], [-8.0, 4.7, 26.31], [-9.82, 4.68, 25.8], [-9.93, 0.41, 26.61], [-10.03, 3.69, 27.66], [-4.43, 1.88, 6.51], [-4.44, 5.88, 7.89], [-4.43, 1.48, 8.01], [-6.21, 1.51, 8.62], [-4.44, 3.38, 8.75], [-4.44, 4.91, 9.31], [-6.21, 5.21, 9.77], [-4.44, 0.82, 10.25], [-6.21, 1.13, 10.7], [-6.21, 2.66, 11.22], [-4.44, 4.53, 11.4], [-6.21, 4.57, 12.0], [-6.21, 0.15, 12.13], [-4.44, 1.95, 13.5], [-6.21, 4.15, 13.51], [-4.44, 5.95, 14.88], [-4.44, 1.55, 15.02], [-6.21, 1.56, 15.62], [-4.44, 3.43, 15.78], [-4.44, 4.97, 16.31], [-6.21, 5.29, 16.78], [-4.44, 0.85, 17.22], [-6.21, 1.16, 17.69], [-6.21, 2.71, 18.22], [-4.44, 4.58, 18.38], [-6.21, 4.58, 18.98], [-6.21, 0.19, 19.12], [-4.44, 1.99, 20.49], [-6.21, 4.18, 20.5], [-4.52, 6.0, 22.09], [-4.48, 1.67, 22.02], [-6.27, 1.49, 22.76], [-4.49, 3.42, 22.81], [-4.48, 4.96, 23.4], [-6.37, 5.25, 24.02], [-4.42, 0.95, 24.59], [-6.21, 0.89, 24.72], [-6.19, 2.8, 25.59], [-4.42, 4.65, 25.45], [-6.15, 4.88, 26.03], [-6.09, 0.52, 26.72], [-5.54, 4.34, 27.76], [-0.88, 1.88, 6.51], [-0.89, 5.88, 7.89], [-0.89, 1.48, 8.01], [-2.66, 1.51, 8.62], [-0.89, 3.38, 8.75], [-0.89, 4.91, 9.31], [-2.66, 5.21, 9.77], [-0.89, 0.82, 10.25], [-2.67, 1.13, 10.7], [-2.66, 2.66, 11.22], [-0.89, 4.53, 11.4], [-2.66, 4.57, 12.0], [-2.66, 0.15, 12.13], [-0.89, 1.95, 13.5], [-2.66, 4.15, 13.51], [-0.89, 5.95, 14.88], [-0.89, 1.55, 15.02], [-2.66, 1.56, 15.62], [-0.89, 3.43, 15.78], [-0.89, 4.97, 16.31], [-2.66, 5.29, 16.78], [-0.89, 0.85, 17.22], [-2.66, 1.16, 17.69], [-2.66, 2.71, 18.22], [-0.89, 4.58, 18.38], [-2.66, 4.58, 18.98], [-2.66, 0.19, 19.12], [-0.89, 1.99, 20.49], [-2.66, 4.18, 20.5], [-0.83, 6.02, 21.94], [-0.89, 1.73, 22.02], [-2.69, 1.55, 22.67], [-0.89, 3.46, 22.77], [-0.86, 5.05, 23.27], [-2.65, 5.28, 23.86], [-0.84, 0.83, 24.39], [-2.61, 1.08, 24.54], [-2.63, 2.76, 25.18], [-0.84, 4.65, 25.57], [-2.61, 4.53, 25.7], [-2.65, 0.29, 26.44], [-2.56, 3.91, 27.6], [-15.08, 1.88, 6.51], [-15.09, 5.88, 7.89], [-15.08, 1.48, 8.01], [-16.86, 1.51, 8.62], [-15.09, 3.38, 8.75], [-15.09, 4.91, 9.31], [-16.86, 5.21, 9.77], [-15.09, 0.82, 10.25], [-16.86, 1.13, 10.7], [-16.86, 2.66, 11.22], [-15.09, 4.53, 11.4], [-16.86, 4.57, 12.0], [-16.86, 0.15, 12.13], [-15.08, 1.95, 13.5], [-16.86, 4.15, 13.51], [-15.08, 5.95, 14.88], [-15.08, 1.55, 15.02], [-16.86, 1.56, 15.62], [-15.08, 3.43, 15.78], [-15.08, 4.97, 16.31], [-16.86, 5.29, 16.78], [-15.08, 0.85, 17.22], [-16.86, 1.16, 17.69], [-16.86, 2.71, 18.22], [-15.08, 4.58, 18.38], [-16.86, 4.58, 18.98], [-16.86, 0.19, 19.12], [-15.08, 1.99, 20.49], [-16.86, 4.18, 20.5], [-15.11, 6.06, 21.96], [-15.09, 1.69, 22.0], [-16.83, 1.6, 22.74], [-15.06, 3.43, 22.76], [-15.09, 4.99, 23.25], [-16.83, 5.18, 23.93], [-15.12, 0.62, 24.69], [-16.86, 1.18, 24.59], [-16.69, 2.78, 25.27], [-15.14, 4.73, 26.67], [-16.75, 4.49, 25.73], [-16.99, 0.31, 26.41], [-17.31, 4.05, 27.78], [-9.79, 5.78, 39.44], [-9.79, 2.66, 39.64], [-8.32, 1.61, 36.9], [-11.27, 0.57, 36.77], [-9.79, 5.78, 34.12], [-9.79, 2.66, 34.12], [-8.19, 1.29, 31.34], [-11.36, 0.81, 30.98], [-9.47, 5.68, 28.49], [-9.72, 2.65, 29.25], [-12.75, 1.62, 39.44], [-12.75, 4.74, 39.64], [-11.28, 3.7, 36.9], [-14.23, 2.66, 36.77], [-12.75, 1.62, 34.12], [-12.75, 4.74, 34.12], [-11.34, 3.96, 31.5], [-14.26, 2.76, 31.5], [-11.68, 2.27, 26.61], [-12.71, 5.56, 28.38], [-0.92, 5.78, 39.44], [-0.92, 2.66, 39.64], [-17.19, 1.61, 36.9], [-2.4, 0.57, 36.77], [-0.92, 5.78, 34.12], [-0.92, 2.66, 34.12], [-17.29, 1.49, 31.31], [-2.57, 0.7, 30.55], [-0.87, 5.91, 27.64], [-1.03, 2.97, 28.53], [-15.71, 3.7, 39.44], [-15.71, 0.58, 39.64], [-14.23, 5.78, 36.9], [-17.19, 4.74, 36.77], [-15.71, 3.7, 34.12], [-15.71, 0.57, 34.12], [-14.29, 5.92, 31.38], [-17.16, 4.62, 31.2], [-15.24, 3.55, 28.48], [-15.13, 0.48, 26.9], [-3.88, 1.62, 39.44], [-3.88, 4.74, 39.64], [-2.4, 3.7, 36.9], [-5.36, 2.66, 36.77], [-3.88, 1.62, 34.12], [-3.88, 4.74, 34.12], [-2.38, 3.77, 31.56], [-5.3, 2.6, 30.92], [-4.32, 2.22, 26.64], [-3.91, 4.6, 28.82], [-6.84, 3.7, 39.44], [-6.84, 0.58, 39.64], [-5.36, 5.78, 36.9], [-8.31, 4.74, 36.77], [-6.83, 3.7, 34.12], [-6.83, 0.57, 34.12], [-5.28, 5.72, 31.63], [-8.19, 4.42, 31.28], [-8.03, 2.34, 26.62], [-6.3, 6.12, 28.61]], "largest_force_eV_per_A": 0.064}, "notes_on_the_results": {"warnings": ["The Fermi level has reached r²SCAN's own conduction band, whose carriers hold it back, so the barriers are less sure. The edges are read just behind the relaxed atoms.", "The joined cell has rearranged, moving an atom of O in V₂O₅ by 1.3 Å and an atom of Tb in TbMg by 2.7 Å, and another search could end elsewhere.", "The crystals have begun to react or mix, and the values include that. These atoms have lost at least half of their shortest bonds to their own crystal, and are bonded to the other: 4 O of V₂O₅ (from V to Mg) and 2 Tb of TbMg (from Mg to O)."]}, "run_times": ["structure search with the learned potential PET-MAD and D3 (270 atoms): 1,327 s on 16 vCPUs (AMD EPYC).", "r²SCAN+rVV10 potentials and edges of a bulk crystal in our DFT code (14 atoms): 6 s on 16 vCPUs (AMD EPYC).", "HSE06 band edges of a bulk crystal in our DFT code (14 atoms): 11 s on 16 vCPUs (AMD EPYC).", "r²SCAN+rVV10 relaxation of a slab in our DFT code, 4 runs (60 to 270 atoms): 74 to 4,061 s each on 16 vCPUs (Intel Xeon).", "r²SCAN+rVV10 single point of a slab in our DFT code (270 atoms): 497 s on 60 vCPUs (Intel Xeon).", "r²SCAN+rVV10 single point of a slab in our DFT code, 2 runs (60 to 210 atoms): 59 to 164 s each on 16 vCPUs (Intel Xeon)."]}